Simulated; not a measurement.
{"formula": "Ba3LuYS6", "space_group": "R-3c", "property": "band gap", "method": {"name": "HSE06, without phonons or spin–orbit coupling, but for the values that name the coupling", "program": "dft", "known_error": "In our tests on 150 semiconductors to which it gave 1 to 4 eV, HSE06 missed the measured gap by 0.3 eV on average, and was up to about 1 eV too narrow in ionic ones."}, "notes": ["HSE06's band edges were sought on its k-mesh, at points where the ground state's bands lie at or near their edges, and where its own levels pointed to a narrower gap. So a place that symmetry doesn't fix is usually taken from those bands, and is only rough.", "In our tests on 16 gaps under 4 eV, HSE06 with the coupling was 0.2 eV narrower than measured on average, and it can be 1 eV narrower in an ionic crystal.", "Coordinates of k are in the reciprocal axes of the conventional cell."], "values": {"band_gap_eV": 3.2, "gap_type": "indirect", "valence_top_at": "Γ", "conduction_bottom_at": "near k = (0.33, 0.33, 0)", "least_direct_gap_eV": 3.26, "least_direct_gap_at": "near k = (0.28, 0.28, 0)", "band_gap_with_spin_orbit_eV": 3.15}, "structure": {"cell": {"a": 12.149, "c": 13.929}, "sites": [["Ba", "18e", 0.3776, 0, 0.25], ["Lu", "6b", 0, 0, 0], ["Y", "6a", 0, 0, 0.25], ["S", "36f", 0.0245, 0.1821, 0.3822]], "relaxed_in": "r²SCAN+rVV10", "starting_structure": "a guess, made by putting other elements into another crystal's structure, and relaxing or resizing it with learned potentials"}, "ground_state": {"method": "r²SCAN+rVV10", "program": "dft", "energy_above_hull_meV_per_atom": 0, "band_gap_eV": 2.58, "magnetic_order": "none"}, "notes_on_the_results": {"notes": ["The gap with spin–orbit coupling is HSE06's, less the 0.05 eV that the coupling takes from the gap in r²SCAN on this structure."]}, "run_times": {"this_property": ["HSE06 single point with band energies (22 atoms, 3×3×3 k-mesh, bands at 4 k-points): 42 s on 16 vCPUs (AMD EPYC).", "r²SCAN single point, 2 runs (22 atoms): 15 s (3×3×3 k-mesh) and 36 s (80 k-points) on 4 vCPUs (Intel Xeon).", "r²SCAN single point with band energies, 3 runs (22 atoms, 3×3×3 k-mesh): from 11 s (bands at 19 k-points) to 16 s (bands at 25 k-points) on 16 vCPUs (Intel Xeon), summing to 40 s.", "r²SCAN+SOC single point with band energies (22 atoms, 3×3×3 k-mesh, with a search for the band edges over many further k-points): 57 s on 16 vCPUs (Intel Xeon).", "Together these used 40 vCPU-minutes.", "Of these, the runs added for a study of the band edges with spin–orbit coupling (methods run: r²SCAN, r²SCAN+SOC) used 29 vCPU-minutes.", "A calculation may also rest on runs that weren't added for it."]}}